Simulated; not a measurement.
{"subject": "Segregation of Sn to the Σ11 (332)[1-10] symmetric tilt boundary of Mo (bcc)", "series": ["Guests at the Σ11 (332)[1-10] symmetric tilt boundary of Mo (bcc), in which the guest changes", "Sn at the grain boundaries of Mo (bcc), in which the boundary changes", "Sn at the Σ11 (332)[1-10] symmetric tilt boundary of bcc metals, in which the host changes"], "method": "Plane-wave PAW r²SCAN, at a cutoff of 450 eV, with no spin–orbit coupling, zero-point energy or entropy. The periodic cell has 152 sites and one guest for every 0.93 nm² of the boundary, 10.3 Å from its images. Its size is fixed, and its second boundary, whose atoms are held, is 13.0 Å away. The learned potential PET-MAD proposed forms at the boundary from 21 starts. r²SCAN relaxed 6 of those forms, mostly the likeliest to be lowest. The perfect crystal, in a cell of 128 sites, was searched likewise. The starts had the guest both on sites and in holes, and an atom that it replaces goes to the perfect crystal. A guest beside a vacancy wasn't tried, and a large one may lie lower there. Relaxations ran to 0.015 eV/Å, looser than the program's default, on 4 k-points with a Gaussian smearing of 0.25 eV. Each energy is a single point on 24 k-points, at a smearing of 0.15 eV, with a search for lower electronic states, extrapolated to no smearing. In those the program solves a few k-points and interpolates to the rest, which isn't its default, and the search's trials take a coarser mesh. The other cells' meshes are about as dense. The other methods are such single points on r²SCAN's lowest structures, scaled to their own volume of Mo: PBEsol (300 eV, lengths × 0.9932) and RPBE (300 eV, lengths × 1.008). Neighbours are an element's atoms up to 1.25 times as far as its nearest. A segregation energy is a form's energy less that of the guest's lowest form in the perfect crystal, so a negative one means that the boundary binds it. Whether the guest would dissolve or precipitate isn't tested.", "known_errors": "In our tests on 14 cases in metals, twice the area moved the lowest segregation energy by 0.04 eV on average (6% of the mean size, and at most 0.20 eV), and the change in the work of separation by 0.05 eV on average (5% of the mean size, and at most 0.39 eV). Harder searches on other potentials found a form over 0.05 eV lower, in the bulk or at the boundary, in none of 40 random cases, and on the faces in 1 of 40.", "lab_check": "This sort missed its lab check, of segregation energies in metals. Differences between guests' enthalpies in one metal were off by 0.43 eV, or 139% of their measured size. The median of three of our higher-energy boundaries stood for a polycrystal. Ours is the lowest site's energy at 0 K, while a measurement is made hot, and averages over many sites.", "clean_boundary": {"method": "r²SCAN", "crystal": "bcc", "sigma": 11, "disorientation_deg": 50.48, "energy_J_m2": 1.934, "excess_volume_A": 0.22, "work_of_separation_J_m2": 4.58, "roomiest_hole_radius_A": 2.0, "roomiest_hole_radius_in_the_bulk_A": 1.76, "repeat_in_coincidence_cells": 1, "found_by": "A search of 5,443 trials on interatomic potentials, ranked by the learned PET-MAD, varied the grains' slide, the boundary's number of atoms and its repeat, at the crystal's composition. r²SCAN relaxed the lowest candidates, and this is the lowest of those that ended soundly, or the simplest that ties with it. Another form lies within 3% of its energy."}, "in_the_perfect_crystal": [{"form": "in place of Mo", "r²SCAN": {"site_without_the_guest": {"neighbours": "14 Mo at a mean 2.91 Å", "Voronoi_volume_A3": 15.6}, "guest_to_neighbours_A": {"Mo": [2.8, 2.8, 2.8, 2.8, 2.8, 2.8, 2.8, 2.8, 3.14, 3.14, 3.14, 3.14, 3.14, 3.14]}, "guest_Voronoi_volume_A3": 16.5, "largest_move_of_the_host_A": 0.07, "guest_Bader_charge_e": -0.22}}], "at_the_boundary": [{"form": "in place of Mo, 1.0 Å from the plane (the roomiest site)", "such_places_per_nm2": 8.59, "r²SCAN": {"site_without_the_guest": {"neighbours": "13 Mo at a mean 2.99 Å", "Voronoi_volume_A3": 17.8}, "guest_to_neighbours_A": {"Mo": [2.77, 2.77, 2.88, 2.88, 2.88, 2.88, 2.99, 3.09, 3.11, 3.24, 3.25, 3.26, 3.44, 3.44]}, "guest_Voronoi_volume_A3": 18.6, "largest_move_of_the_host_A": 0.1, "guest_Bader_charge_e": -0.16, "segregation_energy_eV": -0.74}}, {"form": "in place of Mo, 2.5 Å from the plane", "such_places_per_nm2": 8.59, "r²SCAN": {"site_without_the_guest": {"neighbours": "13 Mo at a mean 2.91 Å", "Voronoi_volume_A3": 16.5}, "guest_to_neighbours_A": {"Mo": [2.8, 2.8, 2.85, 2.85, 2.87, 2.87, 2.89, 2.97, 2.99, 3.22, 3.24, 3.32, 3.32, 3.32]}, "guest_Voronoi_volume_A3": 18.1, "largest_move_of_the_host_A": 0.64, "guest_Bader_charge_e": -0.18, "segregation_energy_eV": -0.61}}, {"form": "in place of Mo, 0.7 Å from the plane", "such_places_per_nm2": 8.59, "r²SCAN": {"site_without_the_guest": {"neighbours": "12 Mo at a mean 2.84 Å", "Voronoi_volume_A3": 15.6}, "guest_to_neighbours_A": {"Mo": [2.63, 2.69, 2.74, 2.82, 2.82, 2.89, 2.91, 3.0, 3.0, 3.02, 3.02, 3.16]}, "guest_Voronoi_volume_A3": 16.9, "largest_move_of_the_host_A": 0.15, "guest_Bader_charge_e": -0.4, "segregation_energy_eV": -0.4}}, {"form": "in place of Mo, 3.8 Å from the plane", "such_places_per_nm2": 8.59, "r²SCAN": {"site_without_the_guest": {"neighbours": "14 Mo at a mean 2.91 Å", "Voronoi_volume_A3": 15.8}, "guest_to_neighbours_A": {"Mo": [2.79, 2.79, 2.8, 2.81, 2.86, 2.86, 2.89, 2.89, 2.95, 3.18, 3.25, 3.25, 3.28, 3.32]}, "guest_Voronoi_volume_A3": 17.5, "largest_move_of_the_host_A": 0.65, "guest_Bader_charge_e": -0.2, "segregation_energy_eV": -0.27}}, {"form": "in place of Mo, 1.9 Å from the plane", "such_places_per_nm2": 8.59, "r²SCAN": {"site_without_the_guest": {"neighbours": "12 Mo at a mean 2.83 Å", "Voronoi_volume_A3": 15.5}, "guest_to_neighbours_A": {"Mo": [2.63, 2.7, 2.72, 2.82, 2.82, 2.83, 2.97, 2.99, 2.99, 3.06, 3.07, 3.23]}, "guest_Voronoi_volume_A3": 17.1, "largest_move_of_the_host_A": 0.59, "guest_Bader_charge_e": -0.36, "segregation_energy_eV": -0.18}}, {"form": "in place of Mo, 3.1 Å from the plane (the tightest site)", "such_places_per_nm2": 8.59, "r²SCAN": {"site_without_the_guest": {"neighbours": "12 Mo at a mean 2.85 Å", "Voronoi_volume_A3": 15.3}, "guest_to_neighbours_A": {"Mo": [2.71, 2.76, 2.79, 2.79, 2.79, 2.8, 2.81, 2.82, 3.09, 3.09, 3.11, 3.11, 3.26, 3.27]}, "guest_Voronoi_volume_A3": 16.3, "largest_move_of_the_host_A": 0.12, "guest_Bader_charge_e": -0.18, "segregation_energy_eV": 0.28}}], "lowest_form": {"segregation_energy_eV": {"r²SCAN": -0.74, "PBEsol": -0.76, "RPBE": -0.76}, "agreement": "The methods agree on the sign. In r²SCAN, PBEsol and RPBE the boundary binds the guest. They span 0.02 eV, or 3% of the largest."}, "cohesion": {"method": "The cell is parted at the weakest cut that was found for the clean boundary (others may be as weak) by 13 Å of vacuum, with a dipole correction, and relaxed. The change in the work of separation is the guest's energy on the faces less that in its lowest form at the boundary (Rice and Wang's measure), so a positive one strengthens it and a negative one embrittles it. This is ideal brittle parting, with no plasticity, and it matters only as far as the guest gathers there. r²SCAN relaxed 2 of the potential's forms on the faces. Some places that would also draw an added Mo atom out of the perfect crystal aren't counted for an added guest.", "lab_check": "This sort passed its lab check, of the sign of a guest's effect on cohesion in metals. Most of those measurements are loose, and the size of the change is unchecked.", "with_the_guest_in_its_lowest_form_on_or_just_under_either_face": {"form": "in place of Mo, 0.4 Å beyond the outermost plane of a face", "r²SCAN": {"site_without_the_guest": {"neighbours": "7 Mo at a mean 2.78 Å"}, "guest_off_that_site_A": 0.39, "guest_to_neighbours_A": {"Mo": [2.88, 2.88, 2.89, 2.89, 3.13, 3.13, 3.18]}, "largest_move_of_the_host_A": 0.11, "guest_Bader_charge_e": -0.26, "change_in_work_function_eV": 0.13, "segregation_energy_eV": -2.66}, "change_in_work_of_separation_eV_per_guest": {"r²SCAN": -1.92, "PBEsol": -1.9, "RPBE": -1.84}, "at_this_coverage": {"r²SCAN": {"J_m2": -0.33, "percent_of_the_clean_work": -7.2}}, "agreement": "The methods agree on the sign. In r²SCAN, PBEsol and RPBE it lowers the work of separation of the boundary. They span 0.08 eV, or 4% of the largest."}, "with_the_guest_left_where_that_cut_finds_it": {"form": "in place of Mo, in the outermost plane of a face", "r²SCAN": {"site_without_the_guest": {"neighbours": "9 Mo at a mean 2.80 Å"}, "guest_off_that_site_A": 0.53, "guest_to_neighbours_A": {"Mo": [2.82, 2.82, 2.83, 2.83, 3.06, 3.06, 3.07, 3.4, 3.4]}, "largest_move_of_the_host_A": 0.13, "guest_Bader_charge_e": -0.29, "change_in_work_function_eV": -0.02, "segregation_energy_eV": -2.07}, "change_in_work_of_separation_eV_per_guest": {"r²SCAN": -1.33, "PBEsol": -1.3, "RPBE": -1.26}, "at_this_coverage": {"r²SCAN": {"J_m2": -0.23, "percent_of_the_clean_work": -5.0}}, "agreement": "The methods agree on the sign. In r²SCAN, PBEsol and RPBE it lowers the work of this parting, which isn't the easiest. They span 0.07 eV, or 5% of the largest."}}, "structure": {"about": "The lowest form at the boundary, relaxed in r²SCAN, in Å, from the guest outwards. The boundary is normal to z.", "cell": [[8.912, 5.225, 0.0], [-8.912, 5.225, 0.0], [0.0, 0.0, 25.967]], "atoms": "Sn 0.00 0.00 0.00; Mo 2.30 -1.54 0.12; Mo -2.30 -1.54 0.12; Mo -2.27 1.33 -1.16; Mo 2.25 1.09 1.42; Mo -2.26 1.09 1.42; Mo 2.27 1.33 -1.16; Mo 0.00 -2.47 -1.69; Mo 0.00 0.40 -3.07; Mo 0.00 2.54 1.80; Mo 0.00 2.74 -1.72; Mo 0.00 -2.75 1.74; Mo 0.00 0.16 3.25; Mo -2.22 -1.03 -2.42; Mo 2.22 -1.03 -2.42; Mo 2.22 -1.29 2.66; Mo -2.22 -1.29 2.66; Mo 2.20 3.69 0.11; Mo -2.20 3.69 0.10; Mo 4.49 -0.15 -0.23; Mo -4.49 -0.15 -0.22; Mo -2.22 -3.89 -1.12; Mo 2.23 -3.89 -1.12; Mo 2.24 1.82 -3.76; Mo -2.24 1.82 -3.76; Mo 2.23 1.59 3.92; Mo -2.24 1.59 3.92; Mo 0.00 -1.99 -4.39; Mo 0.00 -2.23 4.56; Mo 0.00 5.11 -0.20; Mo -4.46 -2.47 -1.70; Mo 4.47 -2.47 -1.70; Mo 4.45 2.51 1.74; Mo -4.45 2.51 1.74; Mo -4.47 0.37 -3.04; Mo 4.47 0.37 -3.04; Mo 0.00 3.01 4.55; Mo 0.00 3.24 -4.39; Mo 4.45 0.15 3.22; Mo -4.46 0.15 3.22; Mo 2.23 -3.41 -3.74; Mo -2.23 -3.41 -3.74; Mo -2.23 -0.56 -5.07; Mo 2.23 -0.56 -5.07; Mo 0.00 -4.84 -3.03; Mo 2.23 -0.79 5.26; Mo -2.23 -0.79 5.26; Mo 2.23 -3.64 3.92; Mo -2.24 -3.64 3.92; Mo 0.00 0.87 -5.74; Mo 0.00 0.63 5.90; Mo 0.00 -5.06 3.20; Mo 4.45 -1.99 -4.39; Mo -4.46 -1.99 -4.39; Mo 4.45 -2.22 4.56; Mo -4.46 -2.22 4.56; Mo 6.67 1.09 1.41; Mo -6.67 1.09 1.40; Mo 2.23 2.30 -6.41; Mo -2.23 2.30 -6.41; Mo -6.69 -1.02 -2.40; Mo 6.69 -1.02 -2.40; Mo 0.00 -4.35 -5.74; Mo 0.00 -1.50 -7.09; Mo 2.23 2.06 6.58; Mo -2.23 2.06 6.58; Mo 6.67 -1.27 2.63; Mo -6.68 -1.27 2.63; Mo 4.46 0.87 -5.75; Mo -4.46 0.87 -5.74; Mo 2.23 -2.93 -6.41; Mo -2.23 -2.93 -6.41; Mo 4.45 0.63 5.91; Mo -4.46 0.63 5.91; Mo 0.00 -1.74 7.26; Mo 0.00 -4.59 5.91; Mo 2.22 -3.17 6.59; Mo -2.23 -3.17 6.59; Mo 0.00 3.72 -7.09; Mo 2.22 -0.08 -7.74; Mo 0.00 3.48 7.26; Mo -2.23 -0.08 -7.74; Mo 2.22 -0.31 7.93; Mo -2.23 -0.31 7.93; Mo 6.69 -0.56 -5.07; Mo -6.69 -0.56 -5.07; Mo 4.46 -1.50 -7.09; Mo -4.46 -1.50 -7.09; Mo 6.68 -0.79 5.26; Mo -6.69 -0.79 5.25; Mo 0.00 1.35 -8.45; Mo 0.00 1.11 8.61; Mo 4.45 -1.74 7.26; Mo -4.46 -1.74 7.26; Mo 0.00 -3.87 -8.44; Mo 0.00 -4.11 8.61; Mo 4.45 1.35 -8.45; Mo -4.46 1.35 -8.45; Mo 2.23 -2.46 -9.08; Mo -2.23 -2.46 -9.08; Mo 2.23 2.76 -9.08; Mo -2.23 2.76 -9.08; Mo 4.45 1.11 8.61; Mo -4.46 1.11 8.61; Mo 0.00 -1.02 -9.78; Mo 2.22 2.54 9.25; Mo -2.23 2.54 9.25; Mo 2.22 -2.69 9.25; Mo -2.23 -2.69 9.25; Mo 0.00 -1.26 9.96; Mo 6.68 -0.08 -7.74; Mo -6.69 -0.08 -7.74; Mo 6.68 -0.32 7.93; Mo -6.69 -0.32 7.93; Mo 2.22 0.41 -10.36; Mo -2.23 0.41 -10.36; Mo 0.00 4.21 -9.78; Mo 0.00 3.97 9.96; Mo 4.45 -1.02 -9.77; Mo -4.46 -1.02 -9.77; Mo 2.22 0.15 10.60; Mo -2.23 0.15 10.60; Mo 4.45 -1.26 9.96; Mo -4.46 -1.26 9.96; Mo 0.00 1.60 11.29; Mo 0.00 1.86 -11.27; Mo 0.00 -3.36 -11.27; Mo 0.00 -3.63 11.29; Mo 2.22 -1.95 -11.57; Mo -2.23 -1.95 -11.57; Mo 2.22 3.27 -11.57; Mo -2.23 3.27 -11.57; Mo 4.45 1.60 11.29; Mo -4.46 1.60 11.29; Mo 4.45 1.86 -11.27; Mo -4.46 1.86 -11.27; Mo 2.22 -2.20 11.87; Mo -2.23 -2.20 11.87; Mo 6.68 0.41 -10.36; Mo -6.69 0.41 -10.36; Mo 2.22 3.02 11.87; Mo -2.23 3.02 11.87; Mo 6.68 0.15 10.60; Mo -6.69 0.15 10.60; Mo 0.00 -0.75 12.78; Mo 2.22 0.66 -12.88; Mo -2.23 0.66 -12.88; Mo 0.00 4.48 12.78; Mo 4.45 -0.75 12.78; Mo -4.46 -0.75 12.78; Mo 6.68 0.66 -12.88; Mo -6.69 0.66 -12.88"}, "run_times": ["relaxations with the learned potential PET-MAD, which propose the guest's sites, 3 runs (128 to 152 atoms): 65 to 183 s each on 16 vCPUs (AMD EPYC, Intel Xeon).", "r²SCAN relaxation, 15 runs (128 to 152 atoms): 177 to 1,785 s each on 8 vCPUs (AMD EPYC, Intel Xeon).", "r²SCAN single point, with a search for lower electronic states, in the DFT code, 2 runs (128 to 152 atoms): 340 to 1,422 s each on 16 vCPUs (AMD EPYC).", "r²SCAN single point, with a search for lower electronic states, in the DFT code, 9 runs (128 to 152 atoms): 38 to 71 s each on one H100.", "PBEsol stresses of the perfect crystal, for its lattice, in the DFT code (1 atoms): 5 s on 16 vCPUs (AMD EPYC).", "PBEsol single point, with a search for lower electronic states, in the DFT code, 3 runs (128 to 152 atoms): 20 to 30 s each on one H200.", "PBEsol single point, with a search for lower electronic states, in the DFT code (128 atoms): 144 s on 16 vCPUs (AMD EPYC).", "RPBE stresses of the perfect crystal, for its lattice, in the DFT code (1 atoms): 4 s on 16 vCPUs (AMD EPYC).", "RPBE single point, with a search for lower electronic states, in the DFT code, 3 runs (128 to 152 atoms): 15 to 26 s each on one H200.", "RPBE single point, with a search for lower electronic states, in the DFT code (128 atoms): 100 s on 16 vCPUs (AMD EPYC).", "PBEsol single point, with a search for lower electronic states, in the DFT code, 3 runs (152 atoms): 20 to 36 s each on one H100.", "RPBE single point, with a search for lower electronic states, in the DFT code, 3 runs (152 atoms): 23 to 29 s each on one H100.", "r²SCAN relaxation (152 atoms): 21 s on one H200.", "r²SCAN relaxation, 3 runs (152 atoms): 18 to 28 s each on one H100.", "r²SCAN single point, with a search for lower electronic states, in the DFT code (152 atoms): 59 s on one H200."]}